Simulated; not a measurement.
{"formula": "Pu7O12", "space_group": "R-3", "property": "orbital make-up of the electronic states", "method": {"name": "r²SCAN+U (U = 1 eV on Pu), with Löwdin's projections of the states", "program": "dft", "known_error": "We haven't tested it with a U on an f shell, and without a U another choice of orbitals often changes a share by 10 to 60% of itself, and typically moves a centre by 0.1 eV, or by 0.3 for an early metal's d and 0.7 for a metal's p."}, "notes": ["The DFT code projects the states on free atoms' orbitals, made orthogonal by Löwdin's method, and our own script averages over energy, so counts and shares are approximate.", "A shell's centre is the mean energy of the middle 80% of its filled states, over all its element's atoms, and its marks are the means around their 10% and 90% points. Its count includes its share of the bonds, so a formally empty shell has one too.", "What a shell has below the lowest energy that is counted, as in the 2s bands of N, O and F, is left out, so its count can be short.", "Energies are from the Fermi level, and states are counted down to −12 eV. A shell may have gaps between its marks, so its centre is a mean and needn't be a level. Weight in a distant band can pull a mark far out, and the centre too.", "The U lowers the filled states of the shell that it acts on and raises the empty ones, so these figures depend on its size.", "In reality the 5f states of Pu are much changed by spin–orbit coupling and by correlation, which are left out, so their figures are only a rough guide.", "Densities of states are of both spins, and are converged to about 5%, except beside narrow peaks and in dips. Those at the Fermi level are averaged over about 0.1 eV, so beside a steep edge they take in its tail.", "The rest of the states lies in shells that aren't named, such as most elements' outer s, or in no orbital, as between the atoms. Most metals' empty p shells aren't projected on, so their neighbours' counts and shares take in part of that weight.", "The d shell of Pu is wide enough to take in part of the neighbours' states, so its weight in the filled states and at the Fermi level can be too high.", "The remaining notes are on the crystal's structure and ground state.", "r²SCAN+U can choose the wrong magnetic order, or give one to a crystal that really has none."], "caution": "The crystal's structure or ground state is in some doubt; see the notes after the results.", "structure": {"cell": {"a": 10.243, "c": 9.539}, "sites": [["Pu", "3a", 0, 0, 0], ["Pu", "18f", 0.0472, 0.2545, 0.6539], ["O", "18f", 0.0367, 0.2242, 0.4011], ["O", "18f", 0.041, 0.2143, 0.8956]], "relaxed_in": "r²SCAN+U (U = 1 eV on Pu)", "starting_structure": "a guess, made by putting other elements into another crystal's structure, and relaxing or resizing it with learned potentials"}, "values": {"filled_shells": {"Pu 6d": {"electrons_per_atom": 1.3, "centre_eV": -4.94, "lower_mark_eV": -5.9, "upper_mark_eV": -3.3}, "Pu 5f": {"electrons_per_atom": 5.0, "centre_eV": -1.79, "lower_mark_eV": -4.1, "upper_mark_eV": -0.5}, "O 2p": {"electrons_per_atom": 4.7, "centre_eV": -4.34, "lower_mark_eV": -5.6, "upper_mark_eV": -2.9}}, "states_at_the_fermi_level_per_eV_per_atom": 0.83, "mean_states_per_eV_per_atom_in_ranges_from_the_fermi_level": {"−1.5 to 0 eV": 0.58, "−0.3 to 0 eV": 0.7, "0 to 0.3 eV": 0.35, "0 to 1.5 eV": 0.42}, "shares_at_the_fermi_level_percent": {"Pu 5f": 94, "O 2p": 4, "Pu 6d": 1, "the rest": 1}, "states_at_the_fermi_level_per_eV_per_atom_of_its_element": {"Pu 6d": 0.03, "Pu 5f": 2.1, "O 2p": 0.055}}, "ground_state": {"method": "r²SCAN+U", "program": "dft", "energy_above_hull_meV_per_atom": 3, "magnetic_order": "ferromagnetic"}, "notes_on_the_results": {"notes": ["Within 1.5 eV of the Fermi level the density of states, per eV and atom and averaged over about 0.1 eV, is highest (1.13) at −1.15 eV. It stays above half of that from −2.18 to −0.88 eV, which reaches beyond those 1.5 eV. Unaveraged, it is under 0.002, as in a gap or a very light band, from about −0.82 to −0.22 eV.", "The remaining notes are on the crystal's structure and ground state.", "The ground state's moments on plutonium are the spins alone, without the orbital moments that spin–orbit coupling brings. The real moments on plutonium, and their order, may be quite different, or they may vanish.", "An order of the f orbitals shifts atoms by up to 0.02 Å, which is averaged out in the structure that is given.", "The electrons with a U may settle in several states, and this is the lowest that a search found in this cell.", "The crystal comes out as a metal with its U, which suits insulators: a U favours moments, and an order of charges or orbitals that would open a gap can be missed."]}, "run_times": {"this_property": ["r²SCAN+U relaxation, out of memory, 2 runs (76 atoms, 48 k-points, spin-polarised): 13 s and 2.3 h (1 step) on 32 vCPUs (Intel Xeon).", "r²SCAN+U single point with density of states (19 atoms, 6×6×6 k-mesh, 10×10×10 k-mesh for the density of states, spin-polarised): 5.1 min on 16 vCPUs (Intel Xeon).", "Together these used 77 vCPU-hours."]}}